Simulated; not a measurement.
{"title": "N dissolved in ZrB₂, between its sites and at its vacancies", "series": ["Light impurities in ZrB₂, at B vacancies", "Light impurities in ZrB₂, at Zr vacancies", "Light impurities in ZrB₂, between the sites", "N in conducting borides, oxides and phosphides, at vacancies", "N in conducting borides, oxides and phosphides, between the sites"], "method": "Plane-wave PAW DFT in VASP 6.6.1, in a neutral periodic cell of the ideal crystal, of fixed size, with no spin–orbit coupling. The supercells have no spin, though PBEsol tested the guest's main structures for a moment. The learned potentials PET-OMat-S 1.0 and PET-MAD-S 1.6 proposed structures and shaped the optimiser's steps, and give none of the values. r²SCAN relaxed them with quicker settings: a coarse 2×2×2 k-mesh, a smearing of 0.2 eV, a cutoff of 400 eV, and softer PAW datasets, some with fewer semicore shells. Those also gave the guest's force constants, by central differences with the host held still. Its final energies are single points at 500 eV, with the recommended or harder datasets, on a 5×5×4 mesh in the coarse mesh's density (Harris's energy), extrapolated from a smearing of 0.1 eV to none. For those each structure was given any symmetry that it had within 0.1 Å, and stretched to those datasets' lattice, which was relaxed at 800 eV. r²SCAN+rVV10, PBEsol and RPBE gave single points at those structures on the coarse mesh, stretched to each one's own lattice (for r²SCAN+rVV10 only to first order, by the pressure), and take r²SCAN's correction for the mesh and its force constants. Each relaxed its own gases and elements.", "search": "Each potential relaxed the guest from starts all over the crystal and within 2.8 Å of each vacancy, and shook the lowest forms. Forms with a neighbour of another element in the vacancy, and the guest at that neighbour's site, were also sought. r²SCAN screened the unlike low ones by single points, and relaxed the likeliest. A lower form can be missed, and the guest meets no other defect or guest. Twenty random cases were searched again, harder and from another seed but with the same potentials. They gave no lower interstitial, and one trap that was 0.04 eV lower. ", "definitions": "A solution energy is that of putting one guest atom in the crystal, in the lowest form found, and is positive where that costs energy. It's static unless it has the zero-point energies, of the guest and the gas alone. At a vacancy the guest may take the empty site or lie beside it, and the removed atom joins its own pure element (α-rhombohedral B; hexagonal close-packed Zr), so those energies are lower in a crystal that is poor in that element, and the sites are not for one equilibrium. A binding energy is that gained when an interstitial guest meets a vacancy that is already there. A solubility is the guests per host atom in equilibrium with 1 bar of each named gas, for an ideal gas and guests that don't meet. Above about −2 it only says how far the guest's activity must fall for the solution to be dilute, and any compound that the guest forms with the host would cap it. Values at a temperature count the guest's own harmonic vibrations and its equivalent places, but not the host's vibrations, expansion, melting or changes of phase, which can be worth a decade or two. A relaxation volume is the defect's swelling of the crystal at a fixed shape: the rise in the cell's pressure times its volume, over the bulk modulus for an even scaling of the perfect crystal. A free crystal's can differ much where the crystal is anisotropic or its atoms shift under pressure, and a small one even in sign. The strain energy is roughly what the even swelling would release, and hasn't been taken off.", "known_errors": "We found no sound measurement for this sort of guest and host, so these values are unchecked. In tests, a still finer mesh moved solution and binding energies by up to 0.07 eV (6%) in eight cases, harder datasets at 600 eV by up to 0.04 eV (1%) in six, and a self-consistent density moved five solution energies by up to 0.03 eV (1%). Seventeen metals' vacancies were within 3% of a second program's. The fine mesh's own correction can be 0.6 eV (20 to 60%), so the other methods, which borrow it, aren't wholly independent. The cell's size wasn't tested. Relaxation volumes come from the coarse mesh, and were up to 12% off for five interstitials, and probably about 20% for copper's vacancy, though one doubtful test gave 50%.", "host": {"name": "ZrB₂", "structure": "AlB₂ type", "space_group": "P6/mmm (191)", "r²SCAN lattice constants, Å": [3.168, 3.168, 3.551], "r²SCAN bulk modulus, under a uniform stretch with no relaxation, GPa": 243, "supercell": "192 sites, about 13 Å or more from their images", "formation energy, eV per atom": {"r²SCAN": -1.07, "r²SCAN+rVV10": -1.09, "PBEsol": -1.08, "RPBE": -0.99}, "r²SCAN mean Bader charges, e": {"Zr": 1.62, "B": -0.81}}, "forms": {"as an interstitial": {"solution energy, eV": {"from N₂ gas": {"static": {"r²SCAN": 2.87, "r²SCAN+rVV10": 2.78, "PBEsol": 2.75, "RPBE": 3.28}, "with zero-point energies": {"r²SCAN": 2.91, "r²SCAN+rVV10": 2.83, "PBEsol": 2.79, "RPBE": 3.33}}, "from NH₃, leaving H₂": {"static": {"r²SCAN": 3.86, "r²SCAN+rVV10": 3.78, "PBEsol": 3.97, "RPBE": 4.1}, "with zero-point energies": {"r²SCAN": 3.46, "r²SCAN+rVV10": 3.38, "PBEsol": 3.59, "RPBE": 3.72}}}, "agreement": "r²SCAN, r²SCAN+rVV10, PBEsol and RPBE put the static solution energy from N₂ gas from 2.75 to 3.28 eV, a spread of 18% of r²SCAN's value.", "log₁₀ of the solubility in this form": {"under N₂": {"100 °C": {"r²SCAN": -43.5, "r²SCAN+rVV10": -42.3, "PBEsol": -41.8, "RPBE": -49.1}, "400 °C": {"r²SCAN": -26.0, "r²SCAN+rVV10": -25.4, "PBEsol": -25.2, "RPBE": -29.2}, "800 °C": {"r²SCAN": -17.9, "r²SCAN+rVV10": -17.5, "PBEsol": -17.4, "RPBE": -19.9}}, "under NH₃ and H₂": {"100 °C": {"r²SCAN": -46.7, "r²SCAN+rVV10": -45.6, "PBEsol": -48.4, "RPBE": -50.2}, "400 °C": {"r²SCAN": -25.3, "r²SCAN+rVV10": -24.7, "PBEsol": -26.2, "RPBE": -27.2}, "800 °C": {"r²SCAN": -15.2, "r²SCAN+rVV10": -14.8, "PBEsol": -15.8, "RPBE": -16.4}}}, "r²SCAN's lowest form": {"form": "The guest lies 0.91 Å from the nearest site, which is one of B.", "guest's nearest atoms' distances, Å": {"B": [1.37, 1.37]}, "guest's Bader charge, e": -2.3, "guest's Bader volume, Å³": 9.9, "quanta of the guest's vibrations, meV": [39, 43, 161], "relaxation volume, Å³": 10.5, "strain energy of the fixed cell, eV": 0.04, "atoms around the guest (x y z from it, Å)": "B 1.19 -0.69 0.00; B -1.19 0.69 0.00; Zr -0.78 -1.34 -1.73; Zr 0.78 1.34 -1.73; Zr -0.78 -1.34 1.73; Zr 0.78 1.34 1.73; B -2.54 -0.40 0.00; B 2.54 0.40 0.00; B -0.92 2.40 0.00; B 0.92 -2.40 0.00; B -0.77 -3.19 0.00; B -2.38 -2.26 0.00; B 2.38 2.26 0.00; B 0.77 3.19 0.00; Zr -2.45 1.42 -1.82; Zr 2.45 -1.42 -1.82; Zr -2.45 1.42 1.82; Zr 2.45 -1.42 1.82"}}, "at the B vacancy": {"lone vacancy's formation energy, eV": {"r²SCAN": 3.21, "r²SCAN+rVV10": 3.28, "PBEsol": 3.37, "RPBE": 3.08}, "solution energy, with the making of the vacancy, eV": {"from N₂ gas": {"static": {"r²SCAN": 3.22, "r²SCAN+rVV10": 3.1, "PBEsol": 2.86, "RPBE": 3.48}, "with zero-point energies": {"r²SCAN": 3.21, "r²SCAN+rVV10": 3.1, "PBEsol": 2.86, "RPBE": 3.48}}, "from NH₃, leaving H₂": {"static": {"r²SCAN": 4.21, "r²SCAN+rVV10": 4.1, "PBEsol": 4.09, "RPBE": 4.3}, "with zero-point energies": {"r²SCAN": 3.76, "r²SCAN+rVV10": 3.65, "PBEsol": 3.65, "RPBE": 3.86}}}, "binding energy, eV": {"static": {"r²SCAN": 2.86, "r²SCAN+rVV10": 2.96, "PBEsol": 3.25, "RPBE": 2.88}, "with zero-point energies": {"r²SCAN": 2.91, "r²SCAN+rVV10": 3.01, "PBEsol": 3.3, "RPBE": 2.93}}, "agreement": "r²SCAN, r²SCAN+rVV10, PBEsol and RPBE put the static binding energy from 2.86 to 3.25 eV, a spread of 14% of r²SCAN's value.", "log₁₀ of the vacancies per host atom that would trap half of the guests": {"100 °C": {"r²SCAN": -39.8, "r²SCAN+rVV10": -41.2, "PBEsol": -45.1, "RPBE": -40.1}, "400 °C": {"r²SCAN": -22.4, "r²SCAN+rVV10": -23.1, "PBEsol": -25.3, "RPBE": -22.6}, "800 °C": {"r²SCAN": -14.3, "r²SCAN+rVV10": -14.8, "PBEsol": -16.2, "RPBE": -14.4}}, "in r²SCAN": {"form": "The guest is on a site of B, 0.34 Å from its centre.", "guest's nearest atoms' distances, Å": {"B": [1.65, 1.65]}, "guest's Bader charge, e": -1.92, "guest's Bader volume, Å³": 11.3, "quanta of the guest's vibrations, meV": [38, 50, 56], "relaxation volume, Å³": -0.4, "strain energy of the fixed cell, eV": 0.0, "atoms around the guest (x y z from it, Å)": "B -1.53 0.64 0.00; B 1.53 0.64 0.00; Zr 0.00 1.52 1.80; Zr 0.00 1.52 -1.80; B 0.00 -2.41 0.00; Zr 1.56 -1.26 1.76; Zr -1.56 -1.26 1.76; Zr 1.56 -1.26 -1.76; Zr -1.56 -1.26 -1.76; B -1.58 2.44 0.00; B 1.58 2.44 0.00; B -3.12 -0.35 0.00; B 3.12 -0.35 0.00; B 0.00 3.34 0.00; B 1.58 -3.12 0.00; B -1.58 -3.12 0.00"}}, "at the Zr vacancy": {"lone vacancy's formation energy, eV": {"r²SCAN": 5.21, "r²SCAN+rVV10": 5.39, "PBEsol": 5.7, "RPBE": 5.0}, "solution energy, with the making of the vacancy, eV": {"from N₂ gas": {"static": {"r²SCAN": 7.18, "r²SCAN+rVV10": 7.29, "PBEsol": 7.54, "RPBE": 7.33}, "with zero-point energies": {"r²SCAN": 7.23, "r²SCAN+rVV10": 7.34, "PBEsol": 7.6, "RPBE": 7.39}}, "from NH₃, leaving H₂": {"static": {"r²SCAN": 8.17, "r²SCAN+rVV10": 8.28, "PBEsol": 8.77, "RPBE": 8.15}, "with zero-point energies": {"r²SCAN": 7.78, "r²SCAN+rVV10": 7.89, "PBEsol": 8.39, "RPBE": 7.78}}}, "binding energy, eV": {"static": {"r²SCAN": 0.9, "r²SCAN+rVV10": 0.89, "PBEsol": 0.9, "RPBE": 0.94}, "with zero-point energies": {"r²SCAN": 0.89, "r²SCAN+rVV10": 0.88, "PBEsol": 0.89, "RPBE": 0.94}}, "agreement": "r²SCAN, r²SCAN+rVV10, PBEsol and RPBE put the static binding energy from 0.89 to 0.94 eV, a spread of 6% of r²SCAN's value.", "log₁₀ of the vacancies per host atom that would trap half of the guests": {"100 °C": {"r²SCAN": -13.1, "r²SCAN+rVV10": -12.9, "PBEsol": -13.1, "RPBE": -13.7}, "400 °C": {"r²SCAN": -7.7, "r²SCAN+rVV10": -7.6, "PBEsol": -7.7, "RPBE": -8.0}, "800 °C": {"r²SCAN": -5.2, "r²SCAN+rVV10": -5.1, "PBEsol": -5.2, "RPBE": -5.4}}, "in r²SCAN": {"form": "The guest lies 0.92 Å from the nearest site, which is one of B. Site with no atom of its own within 0.7 Å: Zr (2.5 Å from the guest).", "guest's nearest atoms' distances, Å": {"B": [1.35, 1.35]}, "guest's Bader charge, e": -2.23, "guest's Bader volume, Å³": 11.0, "quanta of the guest's vibrations, meV": [44, 49, 166], "relaxation volume, Å³": 6.9, "strain energy of the fixed cell, eV": 0.02, "atoms around the guest (x y z from it, Å)": "B 1.11 -0.77 -0.10; B -1.22 0.58 -0.10; Zr 0.75 1.30 1.66; Zr 0.71 1.24 -1.79; Zr -0.80 -1.39 1.65; B 2.50 0.34 -0.08; B -0.96 2.33 -0.08; B -2.56 -0.48 -0.07; B 0.86 -2.46 -0.07; B 2.34 2.20 -0.08; B 0.73 3.12 -0.08; B -0.80 -3.21 -0.11; B -2.38 -2.30 -0.11; Zr -2.49 1.36 1.74; Zr 2.42 -1.47 1.74; Zr -2.48 1.34 -1.89; Zr 2.40 -1.47 -1.89"}}}, "run_times": ["a perfect crystal, relaxed in r²SCAN in VASP, 4 runs (2 to 12 atoms): 45 to 417 s each on 32 vCPUs (AMD EPYC, Intel Xeon).", "a perfect crystal, relaxed in PBEsol in VASP, 3 runs (2 to 12 atoms): 96 to 209 s each on 32 vCPUs (AMD EPYC, Intel Xeon).", "a perfect crystal, relaxed in RPBE in VASP, 3 runs (2 to 12 atoms): 82 to 324 s each on 32 vCPUs (AMD EPYC).", "a perfect crystal, relaxed in r²SCAN+rVV10 in VASP, 3 runs (2 to 12 atoms): 112 to 400 s each on 32 vCPUs (AMD EPYC, Intel Xeon).", "a reference gas, relaxed in r²SCAN in VASP, with its vibrations, 3 runs (2 to 4 atoms): 197 to 542 s each on 16 vCPUs (AMD EPYC).", "a reference gas, relaxed in PBEsol in VASP, with its vibrations, 3 runs (2 to 4 atoms): 131 to 211 s each on 16 vCPUs (AMD EPYC).", "a reference gas, relaxed in RPBE in VASP, with its vibrations, 3 runs (2 to 4 atoms): 90 to 210 s each on 16 vCPUs (AMD EPYC).", "a reference gas, relaxed in r²SCAN+rVV10 in VASP, with its vibrations, 3 runs (2 to 4 atoms): 550 to 1,448 s each on 16 vCPUs (AMD EPYC).", "single points in r²SCAN and r²SCAN+rVV10 in VASP, with Bader charges by critic2, and r²SCAN's levels on the fine mesh, 8 runs (191 to 193 atoms): 3,002 to 17,487 s each on 32 vCPUs (AMD EPYC, Intel Xeon).", "a PBEsol single point in VASP, on the coarse mesh, 8 runs (191 to 193 atoms): 937 to 1,321 s each on 16 vCPUs (AMD EPYC, Intel Xeon).", "a RPBE single point in VASP, on the coarse mesh, 8 runs (191 to 193 atoms): 996 to 1,810 s each on 16 vCPUs (AMD EPYC, Intel Xeon).", "a search for forms and paths with the learned potential PET-OMat-S 1.0, which only proposes structures (193 atoms): 2,810 s on 8 vCPUs (AMD EPYC).", "a search for forms and paths with the learned potential PET-MAD-S 1.6, which only proposes structures (193 atoms): 5,311 s on 8 vCPUs (Intel Xeon).", "the choice of the next runs, with any further paths from the learned potential PET-OMat-S 1.0, 12 runs: 2 to 3 s each on 4 vCPUs (AMD EPYC, Intel Xeon).", "a r²SCAN single point in VASP, to screen a proposed structure, 43 runs (192 to 193 atoms): 733 to 2,114 s each on 16 vCPUs (AMD EPYC, Intel Xeon).", "a r²SCAN relaxation in VASP, with the guest's force constants, 7 runs (192 to 193 atoms): 2,512 to 6,765 s each on 32 vCPUs (AMD EPYC, Intel Xeon).", "a r²SCAN search for a saddle in VASP, with the guest's force constants and a descent to its ends, 5 runs (193 atoms): 2,697 to 9,808 s each on 32 vCPUs (AMD EPYC, Intel Xeon).", "a r²SCAN search for a saddle in VASP, from an elastic band, with the guest's force constants and a descent to its ends, 2 runs (193 atoms): 20,121 to 23,263 s each on 32 vCPUs (AMD EPYC).", "PBEsol single points in VASP, with and without spin, 4 runs (192 to 193 atoms): 2,493 to 2,906 s each on 16 vCPUs (AMD EPYC).", "a search for single sites' forms with the learned potential PET-MAD-S 1.6, which only proposes structures, 2 runs (191 atoms): 997 to 1,148 s each on 4 vCPUs (AMD EPYC).", "a search for single sites' forms with the learned potential PET-OMat-S 1.0, which only proposes structures, 2 runs (191 atoms): 762 to 836 s each on 4 vCPUs (AMD EPYC).", "a r²SCAN relaxation in VASP, 2 runs (191 atoms): 1,220 to 1,252 s each on 32 vCPUs (Intel Xeon).", "a search for the guest's forms at a vacancy with the learned potential PET-OMat-S 1.0, which only proposes structures, 4 runs (192 atoms): 331 to 527 s each on 8 vCPUs (AMD EPYC).", "a search for the guest's forms at a vacancy with the learned potential PET-MAD-S 1.6, which only proposes structures, 2 runs (192 atoms): 450 to 574 s each on 8 vCPUs (AMD EPYC, Intel Xeon)."]}